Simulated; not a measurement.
{"formula": "K5Cd3F12", "space_group": "P-62m", "property": "Bader charges", "method": {"name": "r²SCAN, with Bader's analysis of the density", "program": "our DFT code", "known_error": "In our tests on over 100 crystals, our DFT code's and VASP's mean charges of an element differed by 0.01 e in the median, and by about 0.3 e at most, in perchlorates, where our DFT code's match a calculation with all the electrons."}, "notes": ["A Bader charge is not an oxidation state: in a salt it's usually smaller, and in an alloy it also counts how the atoms share the space.", "Our own script averages the atoms' charges, and gives any maximum of the density on a bond between two like atoms of a non-metal or metalloid to those atoms.", "Electrons between the atoms, as in an electride, count as an atom's unless the density has a maximum there.", "The remaining notes are on the crystal's structure and ground state.", "r²SCAN can give a metal moments that are too large, or that the real one lacks, and can choose the wrong order."], "caution": "The crystal's structure or ground state is in some doubt; see the notes after the results.", "values": {"mean_charges_e": {"K": 0.89, "Cd": 1.53, "F": -0.75}, "mean_basin_volumes_Å3": {"K": 18.5, "Cd": 14.4, "F": 16.0}}, "structure": {"cell": {"a": 10.523, "c": 3.552}, "sites": [["K", "2c", "1/3", "2/3", 0], ["K", "3f", 0.2812, 0, 0], ["Cd", "3g", 0.658, 0, 0.5], ["F", "3f", 0.5282, 0, 0], ["F", "3f", 0.7919, 0, 0], ["F", "6k", 0.2114, 0.4451, 0.5]], "relaxed_in": "r²SCAN", "starting_structure": "a guess, made by putting other elements into another crystal's structure, and relaxing or resizing it with learned potentials"}, "ground_state": {"method": "r²SCAN", "program": "our DFT code", "energy_above_hull_meV_per_atom": 12, "magnetic_order": "ferromagnetic", "kind_of_order_is_decided_in_this_method": false}, "notes_on_the_results": {"notes": ["The basins leave out 4% of the cell, where the density is under 0.001 electrons per bohr³.", "The remaining notes are on the crystal's structure and ground state.", "The magnetic order is undecided, since a rougher run with opposed spins, which are slight within the atomic spheres, ended near or below parallel spins and wasn't followed up.", "The crystal's carriers and moments are those of holes in its anions' p bands. A functional without exact exchange spreads such holes too far, and so can a hybrid on the same symmetric structure. A real crystal would probably trap them, on single anions or in bonds between two, and not be a magnetic metal."]}, "run_times": {"this_property": ["Our DFT code, r²SCAN single point with Bader charges (20 atoms, 350 k-points, spin-polarised): 99 s on 16 vCPUs (Intel Xeon)."]}}